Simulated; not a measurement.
{"reaction": "Ru(dmbd)(CO)2 + cyclo[NHSiH2NHSiH2] → RuH(cyclo[NSiH2NHSiH2])(dmbd)(CO)2", "site": "cyclo[NHSiH2NHSiH2] stands for a silazane ring of two Si. The surface is silicon nitride.", "fragment": "Ru(dmbd)(CO)2 is a fragment of the precursor Ru(dmbd)(CO)3, and the cost of making it is left out.", "what": "Oxidative addition. It breaks H–N, and makes Ru–H and Ru–N.", "abbreviations": {"dmbd": "2,3-dimethylbutadiene, C6H10"}, "about": "In area-selective deposition, unwanted growth often starts at a few sites or flaws of the surface that should stay bare. This is one first reaction at such a site, of a precursor, a fragment of one, an inhibitor, a co-reactant or a by-product. The second reactant is a small molecule that stands for one site of a surface, and its other groups only cap the bonds that would go on into the solid. It's free in the gas, so it lacks the solid's stiffness, crowding and neighbouring sites, and a cap that bends round and binds can set a value or a trend. Each molecule is taken as a monomer, though some dimerise, as many of Al's do. The entropies and rates are those of two free molecules, so they don't give a chance of sticking to a surface. The reaction was listed by rule, so the same pair may react faster in another way, and its molecules may never have been made. A complex may be held by a cap, and needn't be the lowest. Formulas show which atoms were joined at the start, and no multiple bonds.", "method": {"program": "PySCF 2.15.1, in Gaussian basis sets with density fitting. Elements beyond Kr have scalar-relativistic core potentials, and lighter ones no relativity.", "search": "The learned potential OrbMol-v2 searched each molecule's shapes, conformers and spins. It sought the path from random guesses with the bonds half made, and by drawing the free molecules together, and followed each saddle down on both sides. Isomers of one complex are taken to interconvert freely.", "structures": "The lowest few forms of each molecule and the lowest path's saddles were relaxed in ωB97X-D3(BJ), in def2-TZVP with def2-SVP on C and H. So were that path's intermediates, and the reactants' complex and the deepest one where the potential binds them by over 34 kJ/mol, in one whole spin. That functional also gave the harmonic vibrations (by finite differences), the dipoles, the Mayer bond orders and the Hirshfeld charges, whose free atoms are spherical, spin-restricted Hartree–Fock ones.", "energies": "Single points on those structures in def2-TZVPD, with no counterpoise correction. ωB97M-V is the main method, and each molecule has the spin that is lowest in it. Open shells are unrestricted, and so is a singlet saddle, pair's complex or molecule with a partly filled d shell, where ωB97X-D3(BJ) finds that lower. Those states were tested for stability only in that functional, from which the others start. The d⁰ molecules of Cr, Ru and Os were tested too, unless a doubt says otherwise, but are taken as open shells only where all four functionals prefer that by 8 kJ/mol or more, since exact exchange favours it. Other singlet molecules are restricted and untested. r²SCAN has no exact exchange, and usually puts barriers too low. Spin–orbit coupling is left out, but for the levels of free O, OH and halogen atoms, which are from separate first-order PBE0 runs in our DFT code.", "thermal_terms": "Ideal gases at 1 bar, of rigid rotors with unscaled harmonic vibrations, each in one conformer. The entropy of modes under about 100 cm⁻¹ is damped by Grimme's formula. All the methods share these terms.", "rates": "Transition-state theory from the free reactants over each saddle, with Eckart's tunnelling. That is in series with their meeting, as hard spheres 5 Å across, and with the products' parting, by detailed balance with such a meeting (or for a single product, with its falling apart at kT/h). They're forward rates, in the limit of high pressure, with any complex in a steady state. An error of 10 kJ/mol changes one eightfold at 300 °C. The shared entropies' error can be tenfold too, and isn't in the spread."}, "known_errors": ["Against measurements on small molecules, ωB97M-V missed three of our five marks. Its reaction enthalpies are off by 7 kJ/mol on average (8%) in 27 cases with no transition metal, which passed, and by 20 (24%) in 14 with one, which missed. Its 16 rates of abstraction are off threefold on average, which passed. Its 12 other rates are off twentyfold, and their changes between like cases by 106%, which missed. The worst are its only two of transition metals: Ti(NMe2)4 with NH3 is ten million times too slow, for no known reason, and Fe(CO)4 with H2, which changes spin, 20,000 times too fast. Its 20 activation energies are off by 7 kJ/mol (42%), which missed. In that order CCSD(T), which lacks that Ti case, is off by 6%, 16%, elevenfold, eightfold and 21%. Four more cases have no calculated rate. Nearly all the rates are of silanes and germanes, and none is of Mo, W, Ru, Rh or Ir, nor of an exchange between centres, a silylation, an addition to an oxo or a transfer of O.", "In 47 random cases with a rate, most of them small, a separate search from other random starts gave one over ten times higher in 1 (2%), by 300,000 times, and over ten times lower in 2.", "DFT refines only the potential's lowest saddle for a stage, unless that fails. ", "No site's model was checked against a measurement on a surface. So a small difference between two sites may be chance."], "molecules": {"Ru(dmbd)(CO)2": {"spin": "singlet", "charges_e": ["Ru +0.30"], "dipole_D": 3.22, "symmetry_number": 1}, "cyclo[NHSiH2NHSiH2]": {"spin": "singlet", "reacting_bonds": ["H–N 1.00 Å, order 0.96"], "dipole_D": 0.0, "symmetry_number": 4}, "RuH(cyclo[NSiH2NHSiH2])(dmbd)(CO)2": {"spin": "singlet", "reacting_bonds": ["Ru–H 1.58 Å, order 0.87", "Ru–N 2.10 Å, order 0.52"], "charges_e": ["Ru +0.33"], "dipole_D": 5.0, "symmetry_number": 1}}, "the_parted_bond_in_the_product": "H–N 2.53 Å, order 0.00", "reaction_enthalpy_at_298_K_kJ_mol": {"ωB97M-V": -4.3, "PW6B95-D3(BJ)": 7.1, "PBE0-D3(BJ)": 8.9, "r²SCAN-D4": -0.5, "range": "13.2 kJ/mol, of values near zero", "signs": "differ"}, "of_which_zero_point_kJ_mol": -0.4, "reaction_entropy_at_298_K_J_mol_K": -183.9, "ωB97M-V_reaction_free_energy_at_1_bar_kJ_mol": {"100 °C": 64.8, "200 °C": 83.6, "300 °C": 102.2, "400 °C": 120.7}, "paths": [{"whole_spin": "singlet", "tries": 240, "path": "The lowest found. A lower one may exist.", "stages": [{"imaginary_mode_cm-1": "1097i", "enthalpy_over_the_free_reactants_at_298_K_kJ_mol": {"ωB97M-V": 55.8, "PW6B95-D3(BJ)": 68.2, "PBE0-D3(BJ)": 59.9, "r²SCAN-D4": 56.7, "range": "12.4 kJ/mol, 21% of their mean size", "signs": "agree"}, "of_which_zero_point_kJ_mol": -6.7, "entropy_at_298_K_J_mol_K": -179.6, "parting": ["H–N 1.58 Å, order 0.19"], "forming": ["Ru–H 1.59 Å, order 0.65", "Ru–N 2.13 Å, order 0.48"], "charge_on_the_first_reactants_atoms_e": 0.29, "structure_Å": "Ru 0.00 0.00 0.00; C 0.79 0.84 -1.83; H 1.86 0.98 -1.95; H 0.19 1.70 -2.13; C 0.30 -0.49 -2.06; C 1.21 -1.59 -2.56; H 2.26 -1.33 -2.35; H 0.99 -2.56 -2.09; H 1.10 -1.70 -3.65; C -1.09 -0.72 -1.74; C -1.81 0.39 -1.20; H -2.81 0.18 -0.81; H -1.70 1.38 -1.64; C -1.75 -2.07 -1.88; H -1.05 -2.91 -1.75; H -2.20 -2.15 -2.88; H -2.56 -2.18 -1.14; C 1.70 -0.56 0.65; O 2.74 -0.90 0.98; C -0.05 1.79 0.89; O -0.13 2.78 1.44; N -1.13 -0.78 1.62; H -0.41 -1.49 0.41; Si -2.82 -0.67 1.94; H -3.71 -1.50 1.07; H -3.39 0.71 1.92; N -2.51 -1.32 3.52; H -3.05 -1.39 4.36; Si -0.80 -1.35 3.20; H -0.14 -2.69 3.28; H 0.02 -0.45 4.06"}], "lowest_complexes_found": [{"what": "the reactants' complex", "enthalpy_over_the_free_reactants_at_298_K_kJ_mol": {"ωB97M-V": -125.3, "PW6B95-D3(BJ)": -115.8, "PBE0-D3(BJ)": -127.4, "r²SCAN-D4": -121.4, "range": "11.6 kJ/mol, 9% of their mean size", "signs": "agree"}, "entropy_at_298_K_J_mol_K": -196.7, "parting": ["H–N 1.01 Å, order 0.94"], "forming": ["Ru–H 4.08 Å, order 0.00", "Ru–N 3.56 Å, order 0.00"], "other_bonds_between_the_two": ["Ru–Si 2.42 Å, order 0.66", "Ru–H 1.65 Å, order 0.51"], "charge_on_the_first_reactants_atoms_e": 0.16}]}], "rates": {"°C": [100, 200, 300, 400], "log10_rate_constant_cm3_per_molecule_and_s": {"ωB97M-V": [-23.4, -21.8, -20.7, -19.9], "PW6B95-D3(BJ)": [-25.1, -23.1, -21.8, -20.8], "PBE0-D3(BJ)": [-23.9, -22.2, -21.0, -20.2], "r²SCAN-D4": [-23.5, -21.8, -20.7, -19.9], "range": [1.7, 1.3, 1.1, 0.9]}, "ωB97M-V_log10_chance_per_collision": [-13.8, -12.2, -11.2, -10.4], "ωB97M-V_limited_at_300_°C_by": "a saddle", "ωB97M-V_tunnelling_factor_at_the_highest_saddle": [2.3, 1.7, 1.4, 1.3]}, "doubts": ["Some of these results are doubtful; see the notes after them."], "notes_on_the_results": {"doubts": ["The pair has a bound form at -125 kJ/mol in ωB97M-V, far under both the free reactants and the products. Unless only a cap holds that, the molecule may stay on the site instead, or react in another way.", "cyclo[NHSiH2NHSiH2] has an imaginary mode, of 164i cm⁻¹, which is counted as real. A lower structure may lie near.", "On the potential the singlet saddle's descent towards the products stops in a strained form, about 37 kJ/mol over them. The way between the two wasn't sought, so the barrier may be higher."]}, "run_times": ["search over shapes, conformers and spins, with the learned potential OrbMol-v2, 2 runs (10 to 21 atoms): 28 to 119 s each on 4 vCPUs (AMD EPYC).", "ωB97X-D3(BJ) relaxations and vibrations, and single points in four functionals, in PySCF, 2 runs (10 to 21 atoms): 187 to 2,797 s each on 8 vCPUs (AMD EPYC).", "search over shapes, conformers and spins, with the learned potential OrbMol-v2 (31 atoms): 278 s on 16 vCPUs (AMD EPYC).", "ωB97X-D3(BJ) relaxations and vibrations, and single points in four functionals, in PySCF (31 atoms): 4,754 s on 32 vCPUs (AMD EPYC).", "search for a reaction's path, with the learned potential OrbMol-v2, 3 runs (31 atoms): 1,348 to 2,076 s each on 16 vCPUs (AMD EPYC).", "ωB97X-D3(BJ) saddle search and vibrations, and single points in four functionals, in PySCF (31 atoms): 3,742 s on 32 vCPUs (AMD EPYC).", "ωB97X-D3(BJ) relaxation of a complex, its vibrations, and single points in four functionals, in PySCF (31 atoms): 5,006 s on 32 vCPUs (AMD EPYC)."]}